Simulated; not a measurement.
{"property": "nucleation of a metal on a surface: a small cluster, flat against heaped", "metal": "Ag", "atoms": 5, "substrate": "hydroxylated α-Al₂O₃(0001), with 15.3 bridging OH per nm²", "series": ["Ag clusters on hydroxylated α-Al₂O₃(0001), with 15.3 bridging OH per nm², by the number of atoms", "Clusters of 5 atoms on hydroxylated α-Al₂O₃(0001), with 15.3 bridging OH per nm², by the metal", "Clusters of 5 Ag atoms, by the substrate"], "slab": "The slab was cut from the bulk crystal, with 4 Al–O₃–Al layers, of which the lowest is held. Each outer Al was replaced by three H. Its back is bare and relaxed. Its cell has 154 atoms.", "method": "Plane-wave PAW DFT, with a dipole correction, a 2×2 k-mesh and 0.03 eV of Gaussian smearing, from which the energies are extrapolated to none. r²SCAN+rVV10 (cutoff 570 eV) chose the structures. PBEsol (510 eV) and rev-vdW-DF2 (510 eV) relaxed those again wherever they give a value, with no wider search. All are on r²SCAN+rVV10's lattice. In the DFT code each final energy had a search for lower electronic states with collinear spins, which doesn't try every magnetic order. There is no spin–orbit, zero-point or thermal term, and no vibrations were calculated. The free atom is in each method's lowest state, which needn't be the real atom's.", "search": "The learned potentials PET-MAD-S v1.6.0 and PET-OMat-S v1.0.0 (with D3) and a third one relaxed 530 random, grown and altered starts, and any that split or came within 4.3 Å of its periodic image was dropped. r²SCAN+rVV10 at 450 eV on a 1×1 k-mesh shifted off Γ began to relax 18 of their low structures, and went on with 8, of which 4 had the full settings. A potential also chose some of the relaxations' steps, but every structure here ends on DFT's own forces (at most 0.06 eV/Å, or 0.08 in the other relaxed methods).", "definitions": "A cluster is heaped if an atom sits on top of others, or stands over 1.2 Å above one and clearly further from the slab, so an upright one counts. Any other is called flat, and can be tilted, puckered or even three-dimensional. Either may be a saddle. One under which a bond of the slab has parted counts apart, as reacted. Reactions, alloying and defects weren't searched for. But for their difference, the energies are of the lower of flat and heaped, and a positive binding is a gain.", "known_errors": "This method missed our own marks against measurements. In r²SCAN+rVV10, dimers' binding on metals had a median error of 47% (0.09 eV; always guessing the measured median gives 34%), too strong in 6 of 14, with the right sign in 10 of 11 changes over 0.1 eV. Lone atoms' binding, nearly all on metals, had a median error of 26% (0.53 eV; always guessing the measured median gives 15%), too strong in 21 of 26, with the right sign in 48 of 62 changes over 0.1 eV. Whether the flat cluster of six is the lower gave the observed wetting in 50 of 59 pairs, and wrongly said 'wets' in 9 and 'does not wet' in 0, while guessing that metals alone are wetted gets 50. No nitride, silica or passivated face was among these. A search of twice the effort from another seed, on 25 random pairs of this sort, ended over 0.1 eV lower for 8 of 129 structures and as much higher for 1 (by at most 1.2 eV, or 11% of that one's binding against free atoms). It found 6 forms that the first hadn't, and missed 3. With a denser mesh (and a metal one layer thicker) or a wider sheet, the binding per atom of 12 clusters of four against free atoms moved by at most 0.09 eV (2%). Heaped less flat moved by at most 0.11 eV (10% of its mean size), but for one case whose new search missed the lowest heap, by 2.0 eV.", "note": "Its flat form's atoms differ in height by 1.0 Å, so that form isn't a level layer.", "energies_eV": {"heaped less flat, for the whole cluster (positive if flat is lower)": {"r²SCAN+rVV10": -0.32, "PBEsol": -0.31, "rev-vdW-DF2": -0.23}, "binding per atom, against lone adatoms": {"r²SCAN+rVV10": 1.1, "PBEsol": 1.23, "rev-vdW-DF2": 1.07}, "binding of the last atom, against a lone adatom": {"r²SCAN+rVV10": 1.38, "PBEsol": 1.37, "rev-vdW-DF2": 1.17}, "energy per atom over the bulk metal": {"r²SCAN+rVV10": 1.43, "PBEsol": 1.4, "rev-vdW-DF2": 1.22}, "binding per atom, against free atoms": {"r²SCAN+rVV10": 1.74, "PBEsol": 1.69, "rev-vdW-DF2": 1.54}, "binding against two clusters, of 3 and 2 atoms": {"r²SCAN+rVV10": 1.5, "PBEsol": 1.39, "rev-vdW-DF2": 1.19}}, "agreement_on_the_sign": {"heaped less flat, for the whole cluster (positive if flat is lower)": "all 3 methods agree", "binding per atom, against lone adatoms": "all 3 methods agree"}, "structures_in_r²SCAN+rVV10": {"surface_cell_ang": [[12.58, 0.0], [-6.29, 10.89]], "flat": {"shape": "three-dimensional", "raised_atoms": 0, "distances_between_neighbours_ang": [2.65, 2.65, 2.68, 2.69, 2.72, 2.73, 2.73], "each_atom's_nearest_in_the_slab_ang": ["H 2.82, H 3.05", "H 2.56, H 2.87", "H 2.60, H 2.80", "O 2.31, H 2.48", "H 2.66, H 2.73"], "heights_over_the_clean_slab's_highest_atom_but_H_ang": [3.27, 3.17, 3.21, 2.25, 3.3], "largest_move_of_a_slab_atom_but_H_ang": 0.06, "bader_charge_e": 0.07, "atoms'_Hirshfeld_moments_muB": [0.2, 0.3, 0.2, 0.2, 0.1], "moment_of_the_cell_muB": 1.0, "highest_filled_and_lowest_empty_level_on_the_mesh_from_the_vacuum_eV": [-4.2, -3.56], "binding_within_the_cluster_lifted_off_and_frozen_eV": 6.91, "binding_of_that_frozen_cluster_to_the_slab_eV": 1.48, "distance_to_its_periodic_image_ang": 7.6, "atoms_from_its_middle_ang": ["Ag 0.93 0.24 0.23", "Ag -1.73 0.87 0.13", "Ag 0.15 2.78 0.17", "Ag -0.85 -1.55 -0.79", "Ag 1.49 -2.34 0.26"], "nearest_slab_atoms_ang": ["O -1.21 -1.59 -3.07", "H -0.47 -0.96 -3.17", "H -2.59 0.20 -2.19", "H 1.07 3.21 -2.22", "H 1.84 -1.37 -2.19", "H 0.87 -3.37 -2.19", "H -0.09 1.29 -2.19", "H -3.70 -1.70 -2.19", "O 0.71 3.51 -3.06", "O 1.59 -1.15 -3.10"]}, "heaped": {"shape": "three-dimensional", "raised_atoms": 3, "distances_between_neighbours_ang": [2.66, 2.67, 2.68, 2.68, 2.71, 2.71, 2.75], "each_atom's_nearest_in_the_slab_ang": ["O 2.33, H 2.57", "O 2.31, H 2.43", "H 2.64", "H 2.73", "H 2.62"], "heights_over_the_clean_slab's_highest_atom_but_H_ang": [2.31, 2.19, 3.41, 3.52, 3.45], "largest_move_of_a_slab_atom_but_H_ang": 0.06, "bader_charge_e": 0.02, "atoms'_Hirshfeld_moments_muB": [0.2, 0.1, 0.3, 0.2, 0.0], "moment_of_the_cell_muB": 1.0, "highest_filled_and_lowest_empty_level_on_the_mesh_from_the_vacuum_eV": [-4.08, -3.4], "binding_within_the_cluster_lifted_off_and_frozen_eV": 6.73, "binding_of_that_frozen_cluster_to_the_slab_eV": 1.98, "distance_to_its_periodic_image_ang": 7.9, "atoms_from_its_middle_ang": ["Ag -0.88 -1.31 -0.67", "Ag 2.15 1.19 -0.79", "Ag 1.59 -1.13 0.44", "Ag -0.14 1.00 0.54", "Ag -2.71 0.25 0.48"], "nearest_slab_atoms_ang": ["O 2.70 1.74 -2.96", "O -0.88 -1.35 -3.00", "H 0.15 1.56 -2.11", "H -0.13 -0.73 -3.06", "H -2.35 0.49 -2.11", "H 2.16 -1.15 -2.13", "H 3.45 2.37 -2.97", "H 1.27 3.54 -2.11", "H -3.36 -1.48 -2.11", "O 0.10 1.31 -3.05", "O 1.92 -0.90 -3.04", "H 1.19 -3.13 -2.12", "H 4.80 -0.11 -2.12", "H -1.24 -4.31 -2.16", "Al 3.08 0.20 -3.90"]}}, "lone_adatom": {"binding_against_the_free_atom_eV": {"r²SCAN+rVV10": 0.64, "PBEsol": 0.45, "rev-vdW-DF2": 0.47}, "in_r²SCAN+rVV10": {"each_atom's_nearest_in_the_slab_ang": ["O 2.32, H 2.60"], "heights_over_the_clean_slab's_highest_atom_but_H_ang": [2.27], "largest_move_of_a_slab_atom_but_H_ang": 0.05, "bader_charge_e": -0.03, "atoms'_Hirshfeld_moments_muB": [0.8], "moment_of_the_cell_muB": 1.0, "highest_filled_and_lowest_empty_level_on_the_mesh_from_the_vacuum_eV": [-4.14, -2.84]}}, "free_atom's_unpaired_electrons": {"r²SCAN+rVV10": 1.0, "PBEsol": 1.0, "rev-vdW-DF2": 1.0, "HSE06+D3(BJ)": 1.0}, "bulk_metal_cohesive_energy_eV": {"r²SCAN+rVV10": 3.17, "PBEsol": 3.09, "rev-vdW-DF2": 2.77}, "clean_slab_in_r²SCAN+rVV10": {"band_edges_from_the_vacuum_on_a_3x3_mesh_through_Gamma_eV": [-5.57, -0.57]}, "other_runs": "Those of the lone adatom, the clean slab and the other references are in this pair's record of two atoms, and each smaller cluster's in its own.", "run_times": ["relaxations with a learned potential, and not DFT, 5 runs (159 atoms): 1 to 26 s each on one shared H100.", "search for a cluster's structures on the learned potential PET-MAD-S v1.6.0 (159 atoms): 964 s on 8 vCPUs (Intel Xeon).", "search for a cluster's structures on the learned potential PET-OMat-S v1.0.0 (159 atoms): 1,569 s on 8 vCPUs (Intel Xeon).", "r²SCAN+rVV10 points of a first look at a cluster, in the DFT code, 8 runs (159 atoms): 117 to 331 s each on 8 vCPUs (AMD EPYC, AMD EPYC 9755, Intel Xeon).", "r²SCAN+rVV10 points of a first look at a cluster (first steps chosen on PET-MAD-S v1.6.0, corrected to them), in the DFT code, 4 runs (159 atoms): 110 to 351 s each on 8 vCPUs (AMD EPYC, Intel Xeon).", "r²SCAN+rVV10 points of a first look at a cluster (first steps chosen on PET-OMat-S v1.0.0, corrected to them), in the DFT code, 6 runs (159 atoms): 98 to 690 s each on 8 vCPUs (AMD EPYC, Intel Xeon).", "r²SCAN+rVV10 points that relax a cluster (first steps chosen on PET-OMat-S v1.0.0, corrected to them), in the DFT code (159 atoms): 930 s on 8 vCPUs (Intel Xeon).", "r²SCAN+rVV10 points that relax a cluster, in the DFT code, 5 runs (159 atoms): 84 to 140 s each on 8 vCPUs (AMD EPYC, AMD EPYC 9755).", "r²SCAN+rVV10 points that relax a cluster (first steps chosen on PET-MAD-S v1.6.0, corrected to them), in the DFT code (159 atoms): 98 s on 8 vCPUs (AMD EPYC).", "r²SCAN+rVV10 points that relax a cluster, with the search for lower states (first steps chosen on PET-MAD-S v1.6.0, corrected to them), in the DFT code, 2 runs (159 atoms): 990 to 1,004 s each on 16 vCPUs (AMD EPYC, AMD EPYC 9755).", "r²SCAN+rVV10 points that relax a cluster, with the search for lower states, in the DFT code, 2 runs (159 atoms): 587 to 1,181 s each on 16 vCPUs (AMD EPYC, Intel Xeon).", "PBEsol points that relax a cluster, with the search for lower states, in the DFT code, 2 runs (159 atoms): 311 to 466 s each on 16 vCPUs (AMD EPYC).", "rev-vdW-DF2 points that relax a cluster, with the search for lower states, in the DFT code, 2 runs (159 atoms): 689 to 1,129 s each on 16 vCPUs (Intel Xeon, Intel Xeon 6975P-C).", "r²SCAN+rVV10 single points of a cluster lifted off its slab, with the search for lower states, in the DFT code, 2 runs (5 atoms): 172 to 233 s each on 8 vCPUs (AMD EPYC 9755)."]}